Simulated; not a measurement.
{"material": "amorphous Si₅₃Sc₂₇Al₂₀ oxide", "family": "silicate, aluminate and oxynitride glasses", "design": {"Al": 20, "Mg": 0, "Sr": 0, "La": 0, "Y": 0, "Sc": 27, "Ta": 0, "Ti": 0, "nitrogen": 0}, "nominal_atomic_percent": {"Si": 19.17, "Sc": 9.77, "Al": 7.23, "O": 63.83}, "method": "One small cell of this glass, which a learned potential quenched from the melt. r²SCAN in the DFT code relaxed the atoms without spin, in a cell whose volume the potential had set, and HSE06 was run on the result. A gap lies between a cell's highest filled and lowest empty levels at Γ, so tail and defect states count. The formation energy is from the elements' crystals and O₂ and N₂ molecules, with no correction. The quench is many orders of magnitude faster than any real melt's, and the glass has no hydrogen or pores, so a deposited film may be denser or lighter. This composition may crystallise or unmix when it is really melted.", "check_against_measurements": "None of these values has been checked against measurements.", "atoms_in_the_cell": {"Al": 6, "O": 53, "Sc": 8, "Si": 16}, "shows_crystalline_order": false, "formation_energy_ev_per_atom": -3.129, "r2scan_gap_ev": 4.306, "hse06_gap_ev": 5.708, "relaxation": {"converged": true, "steps": 6, "energy_change_ev": -0.134, "largest_force_left_ev_per_angstrom": 0.047}, "structure_from_the_learned_potential": {"cubic_cell_side_angstrom": 10.412, "positions_angstrom": {"Al": [[2.941, 6.065, 6.836], [2.713, 9.112, 7.44], [4.294, 1.856, 2.377], [8.458, 0.183, 0.651], [0.435, 9.971, 5.369], [5.08, 4.248, 0.757]], "O": [[5.711, 1.413, 5.178], [5.684, 9.2, 3.449], [1.903, 9.896, 8.828], [1.641, 8.865, 6.084], [2.653, 7.406, 8.015], [8.688, 2.172, 8.653], [0.118, 7.153, 8.903], [8.631, 6.766, 7.354], [9.129, 4.81, 9.073], [6.882, 10.281, 6.93], [2.867, 9.089, 3.196], [7.452, 9.887, 9.763], [2.086, 3.655, 4.855], [9.909, 6.89, 2.35], [3.226, 1.637, 3.722], [8.058, 9.633, 1.973], [4.614, 5.887, 0.371], [8.0, 3.107, 3.416], [8.429, 1.921, 1.076], [8.166, 2.079, 5.886], [1.042, 1.17, 5.247], [7.679, 4.567, 5.753], [8.057, 7.262, 9.875], [6.051, 8.055, 0.835], [3.411, 1.998, 6.272], [9.715, 9.612, 6.756], [7.824, 10.382, 4.425], [0.98, 1.857, 10.126], [3.592, 6.467, 5.258], [9.982, 3.91, 4.967], [1.323, 5.456, 3.445], [1.498, 9.694, 0.877], [1.591, 6.323, 0.901], [10.297, 9.124, 3.938], [4.096, 3.651, 2.119], [3.73, 0.544, 1.356], [6.05, 1.7, 2.288], [4.87, 3.9, 4.935], [9.855, 10.282, 9.939], [6.165, 7.872, 5.946], [10.278, 4.37, 1.385], [4.557, 6.738, 2.817], [7.918, 7.85, 3.778], [6.376, 4.993, 8.417], [6.771, 4.017, 1.235], [1.24, 5.677, 6.274], [4.708, 3.372, 9.722], [3.536, 8.291, 0.796], [5.932, 8.334, 8.552], [5.648, 2.911, 7.31], [9.721, 6.793, 5.022], [3.751, 4.804, 7.654], [4.292, 9.436, 6.768]], "Sc": [[1.844, 7.652, 9.958], [0.152, 7.543, 6.808], [7.746, 3.752, 7.791], [7.677, 6.608, 5.605], [8.728, 0.246, 8.166], [9.811, 3.142, 10.307], [4.22, 8.215, 4.347], [3.744, 4.969, 3.758]], "Si": [[0.914, 4.793, 4.918], [7.259, 2.703, 2.004], [4.87, 2.617, 5.884], [0.558, 5.696, 1.945], [4.725, 7.202, 1.254], [5.804, 8.955, 7.075], [2.956, 9.611, 1.699], [1.053, 0.266, 10.025], [7.127, 0.818, 5.561], [8.458, 3.417, 4.901], [9.587, 7.73, 3.672], [6.857, 8.352, 9.89], [5.011, 4.117, 8.344], [2.37, 2.016, 4.999], [9.048, 6.431, 8.913], [7.254, 9.32, 3.307]]}}, "structure_relaxed_by_dft": {"cubic_cell_side_angstrom": 10.412, "positions_angstrom": {"Al": [[2.965, 6.055, 6.802], [2.702, 9.132, 7.44], [4.29, 1.831, 2.364], [8.456, 0.185, 0.675], [0.431, 10.002, 5.375], [5.056, 4.234, 0.745]], "O": [[5.704, 1.422, 5.203], [5.67, 9.226, 3.426], [1.862, 9.877, 8.821], [1.645, 8.894, 6.069], [2.588, 7.404, 7.968], [8.686, 2.16, 8.674], [0.11, 7.147, 8.925], [8.648, 6.827, 7.369], [9.133, 4.81, 9.04], [6.905, 10.296, 6.943], [2.854, 9.061, 3.169], [7.431, 9.897, 9.797], [2.14, 3.657, 4.81], [9.9, 6.921, 2.366], [3.241, 1.577, 3.726], [8.075, 9.619, 1.995], [4.604, 5.874, 0.332], [7.968, 3.134, 3.428], [8.438, 1.922, 1.096], [8.171, 2.093, 5.9], [1.042, 1.201, 5.257], [7.717, 4.592, 5.769], [8.066, 7.261, 9.888], [6.045, 8.037, 0.825], [3.397, 2.018, 6.277], [9.737, 9.653, 6.776], [7.801, 10.407, 4.422], [0.977, 1.84, 10.165], [3.604, 6.458, 5.225], [10.005, 3.881, 4.934], [1.296, 5.455, 3.44], [1.486, 9.654, 0.868], [1.574, 6.318, 0.906], [10.3, 9.171, 3.931], [4.092, 3.635, 2.117], [3.713, 0.535, 1.325], [6.052, 1.673, 2.297], [4.881, 3.883, 4.915], [9.84, 10.268, 9.947], [6.164, 7.895, 5.934], [10.245, 4.394, 1.37], [4.564, 6.732, 2.784], [7.919, 7.869, 3.813], [6.401, 4.952, 8.485], [6.75, 3.998, 1.217], [1.253, 5.647, 6.253], [4.665, 3.35, 9.723], [3.535, 8.276, 0.764], [5.976, 8.301, 8.538], [5.648, 2.931, 7.31], [9.732, 6.851, 5.049], [3.787, 4.826, 7.644], [4.299, 9.451, 6.828]], "Sc": [[1.834, 7.635, 9.968], [0.229, 7.532, 6.838], [7.748, 3.744, 7.79], [7.709, 6.649, 5.639], [8.722, 0.234, 8.191], [9.815, 3.123, 10.315], [4.215, 8.186, 4.277], [3.759, 4.933, 3.734]], "Si": [[0.938, 4.758, 4.898], [7.241, 2.699, 2.01], [4.86, 2.625, 5.902], [0.523, 5.713, 1.958], [4.717, 7.18, 1.218], [5.814, 8.969, 7.08], [2.957, 9.597, 1.673], [1.042, 0.249, 10.03], [7.124, 0.838, 5.57], [8.459, 3.427, 4.902], [9.59, 7.775, 3.692], [6.868, 8.353, 9.898], [5.012, 4.11, 8.37], [2.39, 2.01, 4.983], [9.042, 6.429, 8.917], [7.239, 9.327, 3.317]]}}, "run_times": ["a learned potential's quench at 7 K/ps in LAMMPS, 4 melts to a run, 4 runs (398 to 401 atoms): 4,058 to 4,249 s each on 4 vCPUs (AMD EPYC).", "a learned potential's quench of 6 small cells in LAMMPS (80 atoms): 192 s on 4 vCPUs (AMD EPYC).", "r²SCAN relaxation, 6 runs (80 to 83 atoms): 35 to 59 s each on 16 vCPUs (AMD EPYC).", "r²SCAN single point, 6 runs (80 to 83 atoms): 6 to 14 s each on 16 vCPUs (AMD EPYC).", "HSE06 single point, 6 runs (80 to 83 atoms): 14 to 25 s each on 16 vCPUs (AMD EPYC)."]}